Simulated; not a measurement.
{"series": "Competing phases: perovskite SrTiO₃ with n times 1 La for Sr and 1 Ga for Ti, with its cations in a quasi-random order, stress-free", "what_changes": "the share", "about": "These values are gathered from the members' own records, and the series may have further members that aren't given here. A pair of members is compared in the methods that have both. The methods disagree on it if two put it in opposite orders, each by more than any stated margin, and it's otherwise too close to tell if one is within that margin. Signs are counted likewise. A percentage is null where the mean size is within the margin. Agreement between methods doesn't show that they're right.", "quantities": [{"quantity": "its energy over the compounds into which it could split, in meV per formula unit", "methods_and_checks": ["DFT in VASP at 0 K, in small ordered cells, from structures that the learned potential PET-MAD proposed. Each functional has its own relaxations, but for HSE06, which is on the r²SCAN+rVV10 structures. For such cells it has no check against measurements. A doped cell is one arrangement in one shape of cell, either of which can decide the sign of a change."], "members": [{"member": "n = 1 in 8 formula units, Sr₇LaTi₇GaO₂₄", "r²SCAN+rVV10": 3.3, "PBEsol": 1.5, "LDA": -2.5, "HSE06": 7.4}, {"member": "n = 2 in 8 formula units, Sr₆La₂Ti₆Ga₂O₂₄", "note": "As the cell repeats, its added La and Ga atoms form endless rows of sites under 4 Å apart.", "r²SCAN+rVV10": 7.9, "PBEsol": 6.1, "LDA": -0.1, "HSE06": 13.1}, {"member": "n = 4 in 8 formula units, Sr₄La₄Ti₄Ga₄O₂₄", "note": "As the cell repeats, its added La and Ga atoms form an endless network of sites under 4 Å apart.", "r²SCAN+rVV10": 15.6, "PBEsol": 12.3, "LDA": 5.3, "HSE06": 21.4}], "agreement": {"margin": 1.5, "all methods": {"on_each_member's_sign": {"agree": 1, "disagree": 1, "too_close_to_tell": 1}, "on_each_pair's_order": {"agree": 3, "disagree": 0}}, "PBEsol against r²SCAN+rVV10": {"on_each_member's_sign": {"agree": 2, "disagree": 0, "too_close_to_tell": 1}, "on_each_pair's_order": {"agree": 3, "disagree": 0}, "mean_difference": -2.3, "mean_absolute_difference_as_percent_of_the_mean_size": 25.7, "mean_absolute_difference_in_changes_between_members_as_percent_of_their_mean_size": 12.2}, "LDA against r²SCAN+rVV10": {"on_each_member's_sign": {"agree": 1, "disagree": 1, "too_close_to_tell": 1}, "on_each_pair's_order": {"agree": 3, "disagree": 0}, "mean_difference": -8.03, "mean_absolute_difference_as_percent_of_the_mean_size": 89.9, "mean_absolute_difference_in_changes_between_members_as_percent_of_their_mean_size": 36.6}, "HSE06 against r²SCAN+rVV10": {"on_each_member's_sign": {"agree": 3, "disagree": 0}, "on_each_pair's_order": {"agree": 3, "disagree": 0}, "mean_difference": 5.03, "mean_absolute_difference_as_percent_of_the_mean_size": 56.3, "mean_absolute_difference_in_changes_between_members_as_percent_of_their_mean_size": 13.8}}}]}